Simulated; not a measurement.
{"film": "amorphous Ga–Zn oxide (Ga:Zn = 1:1)", "defect": "one F in place of an O", "series": "F atoms in place of O in amorphous Ga–Zn oxide (Ga:Zn = 1:1), from site to site", "method": "Plane-wave PAW DFT in our DFT code, at the one k-point (¼, ¼, ¼) and at the film's own fixed lattice. r²SCAN found the structures, with the middle of a smooth cutoff at 330 eV in the searches and then at 540 eV. HSE06, DD-PBE0 and HISS are single points at those structures, at 510 eV. DD-PBE0 has 1/ε∞ = 0.306 of exact exchange, by the film's calculated ε∞, and HISS is a double range-separated hybrid. An even number of electrons was relaxed without spin, and then tested for a lower magnetic state in r²SCAN, but not in the hybrids. \"HSE06, relaxed\" is no single point, but has each structure converged again in HSE06. At each charge DFT relaxed starting structures about the site. Where a first round of those gave a form of the wanted sort, with an even number of electrons, a learned potential proposed more. The lowest form of that sort was taken, which needn't be the lowest in the cell. Where hops were searched, it then settled, step by step, into any lower minimum that it reaches with its charge kept, either over less than 0.2 eV or, if that minimum is no hop away, by a way no higher than its lowest hop. The film wasn't annealed about it. At +1 it's the ion F⁻ at the chosen O's site, or within 2.5 Å of it. At −1, r²SCAN searched for a form that traps two further electrons on metals, of which one lies within 4.2 Å of that site or of the ion. Where there is none, or the level (+1/−1) lies over the conduction edge, it's a shallow donor as far as this search shows, and any such trap is at most metastable. Its starts had the ion at or beside its site, so that form and level are for an ion that has had no time to diffuse away. Parting into a neutral vacancy and a distant ion is often lower, and is estimated apart, where both were calculated. That adds the vacancy's formation energy to that of the added ion that is its cell's lowest in r²SCAN, with no interaction or barrier. Charge 0 wasn't searched, since all three traps of one electron that we tested gave it to the band in a larger cell. A hop moves the defect by over 1.5 Å, or changes which anions are bonded to each other. It keeps its charge all the way, and in r²SCAN has a barrier back of at least 0.15 eV. Ways on which the charge leaves for a band weren't aimed at, and don't count. A move of under 2.5 Å counts only if the ion both loses a metal and gains one. Changing places with an O was hardly searched. A hop may only cross the void that it's in, and leaving that can take several times as much, so the lowest doesn't show how mobile it is. Its hops were aimed at places between the film's atoms. Most leave its own site vacant, though an O may move in. Those by way of a second vacancy, which may be far lower, weren't searched. A hop's barrier is r²SCAN's highest saddle over the start, with no zero-point energy or correction for images. Where it has several, those within 0.1 eV of that one were tested too, and some lower ones, as where its prefactor is large. Its rate adds the waiting time over any of them that lengthens the wait by a quarter or more in some method. An untested one may still be the slowest. A rate is along that one way, and counts no time in any minimum but the start. A hop's end may fall further. A single hop may be undone, so these aren't the activation energies of diffusion. Climbing-image nudged elastic bands (NEBs) ran towards the likeliest neighbouring minima. A saddle was sought at each hump, and any that converged was relaxed down both sides, until saddles, or NEBs with no hump, joined the two ends, or a few rounds had run. The lowest hops found are given, with each sort of end in turn. Rates are from harmonic transition-state theory with quantum modes and no thermal expansion, times Skodje and Truhlar's tunnelling factor for a parabolic barrier. A prefactor is one saddle's rate divided by exp(−barrier/kT), so it includes the zero-point energy, which the barrier leaves out. Every method's rate has r²SCAN's prefactor, in which any other mode within 15 cm⁻¹ of zero counts as 15. The modes are the whole cell's, at the lower cutoff. Structures and charges are r²SCAN's. A way that was still unjoined after a few rounds of NEBs was dropped, unless those put it under every joined hop, in which case more were run. In, Ga and Zn count as bonded to O, F or N within 2.65, 2.35 and 2.5 Å, and to Cl within 0.35 more. Two anions are bonded within 2.1 Å, or 2.3 with Cl. A metal's count of O leaves out an added O₂. Its bond to O is broken or made if it passes that length by 0.15 Å on both sides.", "film's_making": "The film is modelled by 8 cubic, periodic and stoichiometric cells of 162 atoms, with no surface and no hydrogen of their own. A learned potential cooled each from a melt, at 10 K/ps from 1,900 to 700 K, at no pressure. r²SCAN relaxed the cells to zero pressure, though a cube keeps a shear stress of about 1 GPa, and aged them: it put a vacancy (neutral, and +2) or a proton at each O, or a hydride beside each metal atom, relaxed, undid that and relaxed again, and kept any form that was over 0.04 eV lower with no O–O or metal–metal bond. A wider search can still find lower ones. A sputtered or ALD film isn't made so, and its structure may differ.", "known_errors": "At 14 sites of seven such defects in two compositions, r²SCAN's search was repeated with about twice the starts and paths. Two, of F and Cl in an O's place, found lower starts and hadn't ended. Of the others' 14 lowest barriers, eight stayed within 0.05 eV, and six fell, by 3 to 23%, so a lower hop is often missed. Converged again in cells four times as large, in r²SCAN at the lower cutoff, 13 barriers moved by 0.06 eV (root mean square; 4% of their mean), and one of them by about 20%. Another, which moves 26 atoms, didn't converge there. At the same structures, 94 r²SCAN barriers, none of them O₂'s, differed in VASP by 0.05 eV (root mean square; 4% of their mean), and the oxide ion's by 9%. Against the RPA at the same structures, 131 barriers of F, Cl, N₂ and the oxide ion differed by 8% in r²SCAN, 4% in HSE06, 5% in DD-PBE0 and 14% in HISS (root mean squares, over their mean of 1.3 eV). These defects' prefactors weren't tested, and nor was the harmonic approximation.", "lab_check": "We know of no measured barrier or rate that is surely this defect's, so these values are unchecked.", "cell": {"atoms": "Ga36 Zn36 O90", "side_Å": 12.64, "film's_density_g/cm³": 5.17}, "site": "cell 4, site 72 (Ga2Zn), an O that was chosen at random, apart from its cell's others", "charges": [{"charge": "+1", "start": {"it_is": "a fluoride ion", "its_anions": [{"atom": "F", "its_metals_(and_how_many_O_each_has)": "Ga at 1.94 Å (4 O), Ga at 1.98 Å (3 O), Zn at 2.34 Å (4 O)", "Bader_charge_e": -0.8}]}, "search": "40 relaxations at neighbouring places, 49 NEBs and 33 saddles, some of which may be the same", "hops": [{"hop": "F moves to another place", "its_move_Å": 2.07, "its_metals": {"kept": "none", "lost": "Ga2Zn", "gained": "GaZn"}, "from_its_site_at_the_start_and_the_end_Å": [0.4, 2.3], "an_O_ends_within_1_Å_of_where_it_was": false, "saddles_on_the_way": 3, "film's_change": {"furthest_move": "F by 2.07 Å", "move_over_0.5_Å": "1 F, 3 Zn, 3 O and 2 Ga", "bonds_broken": "2 Ga–O and 6 Zn–O", "bonds_made": "2 Ga–O and 5 Zn–O"}, "saddle": {"its_unstable_mode_moves_most": "Ga", "its_anions": [{"atom": "F", "its_metals_(and_how_many_O_each_has)": "Ga at 1.89 Å (4 O), Ga at 2.19 Å (4 O)", "Bader_charge_e": -0.8}], "moving_O's_metals": "Ga at 1.88 Å (4 O), Zn at 1.98 Å (4 O), Ga at 2.06 Å (4 O)", "atoms_within_3.5_Å_of_the_moving_O_xyz": "O 0.00 0.00 0.00; Ga -1.70 0.36 0.70; Zn 1.13 1.61 -0.25; Ga -0.95 -0.88 -1.60; Ga 1.20 -1.09 1.85; F -0.99 -2.31 -0.36; O -2.68 -0.41 -0.71; O -1.95 2.15 0.43; O 1.03 2.70 1.32; O 2.37 0.24 2.12; O 1.65 -2.61 1.12; O -2.44 -0.38 2.17; O 3.05 1.28 -0.42; O 0.15 -1.93 -2.74; O 0.56 2.93 -1.60", "imaginary_wavenumber_cm⁻¹": 90}, "end": {"it_is": "a fluoride ion", "its_anions": [{"atom": "F", "its_metals_(and_how_many_O_each_has)": "Ga at 1.91 Å (4 O), Zn at 2.48 Å (3 O)", "Bader_charge_e": -0.81}]}, "end_over_the_start_eV": {"r²SCAN": 1.17, "HSE06": 1.26, "DD-PBE0": 1.31, "HISS": 1.35, "HSE06, relaxed": 1.26}, "barrier_eV": {"r²SCAN": 1.81, "HSE06": 1.9, "DD-PBE0": 1.97, "HISS": 2.05, "HSE06, relaxed": 1.9}, "barrier's_range_across_methods": {"eV": 0.24, "percent_of_their_mean": 13}, "zero-point_change_eV": -0.05, "rates": {"100 °C": {"prefactor_THz": 200.0, "log10_of_the_rate_per_second": {"r²SCAN": -10.1, "HSE06": -11.4, "DD-PBE0": -12.3, "HISS": -13.3, "HSE06, relaxed": -11.4}, "range_in_decades": 3.3}, "250 °C": {"prefactor_THz": 170.0, "log10_of_the_rate_per_second": {"r²SCAN": -3.2, "HSE06": -4.1, "DD-PBE0": -4.8, "HISS": -5.5, "HSE06, relaxed": -4.1}, "range_in_decades": 2.3}, "400 °C": {"prefactor_THz": 160.0, "log10_of_the_rate_per_second": {"r²SCAN": 0.7, "HSE06": 0.0, "DD-PBE0": -0.5, "HISS": -1.1, "HSE06, relaxed": 0.0}, "range_in_decades": 1.8}}}], "barriers_of_the_other_hops_that_were_found,_in_r²SCAN_at_the_lower_cutoff_eV": [2.07, 2.52, 2.53, 2.63, 3.02, 3.37, 3.48], "notes": ["While its hops were searched, it settled 0.32 eV under the first search's lowest form, in r²SCAN, and they start from there."]}], "note_on_the_runs": "A run of rough relaxations has up to four, with the time of all and the steps of the longest.", "run_times": ["rough r²SCAN relaxations of a search, in our DFT code, 11 runs (162 atoms): 309 to 1,019 s each on 4 vCPUs (AMD EPYC, AMD EPYC 9755, Intel Xeon).", "rough r²SCAN bands, with their saddles and descents, in our DFT code, 49 runs (162 atoms): 173 to 2,893 s each on 4 vCPUs (AMD EPYC, AMD EPYC 9755, Intel Xeon).", "r²SCAN saddle search and single point, in our DFT code (162 atoms): 250 s on 8 vCPUs (AMD EPYC).", "single points in HSE06, DD-PBE0, HISS, with the search for lower states, in our DFT code, 2 runs (162 atoms): 40 s each on one H100.", "HSE06 saddle search and single point, in our DFT code (162 atoms): 23 s on one H100.", "r²SCAN relaxation and single point, in our DFT code (162 atoms): 193 s on 8 vCPUs (AMD EPYC 9755).", "HSE06 relaxation and single point, in our DFT code (162 atoms): 31 s on one H100.", "the whole cell's rough r²SCAN force constants, by finite differences, in our DFT code, 2 runs (162 atoms): 185 to 208 s each on one H100."]}